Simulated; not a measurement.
{"series": "Adsorption of ammonia and the methylamines on TiN(111), with a full layer of O in the places of the next N", "what_changes": "the number of methyl groups", "about": "These values are gathered from the members' own records, and the series may have further members that aren't given here. A pair of members is compared in the methods that have both. The methods disagree on it if two put it in opposite orders, each by more than any stated margin, and it's otherwise too close to tell if one is within that margin. Signs are counted likewise. A percentage is null where the mean size is within the margin. Agreement between methods doesn't show that they're right.", "quantities": [{"quantity": "adsorption energy, in eV", "methods_and_checks": ["Plane-wave PAW DFT, with one adsorbate in a periodic slab's cell. A learned potential proposed the poses, r²SCAN+rVV10 relaxed the best, and the other functionals took its lowest structure, which they relaxed again on metals and left as it was elsewhere, so another form may be lower in them. Each value is for the lowest structure found in which the adsorbate stays whole, counted from the clean slab and the free adsorbate, and is negative for binding. A member that reacted in every start, or in effect in its lowest structure, is missing. Reactions weren't searched for and no barrier was calculated, so a member with no remark on a lower product may be only metastable too. Members can also differ in their cell, as each one's coverage shows, and unlike surfaces in their slab's thickness and in how fully they're ended."], "members": [{"member": "NH3", "note": "1.1 per nm²; N bonded to the surface's Ti at 2.21 Å; its class is unchecked against measurements; its own record has a doubt", "r²SCAN+rVV10": -0.7, "rev-vdW-DF2": -0.61, "vdW-DF2": -1.09, "RPBE": -0.47}, {"member": "HNMe2", "note": "1.1 per nm²; N bonded to the surface's Ti at 2.18 Å, with 2 Ti–N bonds of the slab opened; its class is unchecked against measurements", "r²SCAN+rVV10": -1.08, "rev-vdW-DF2": -0.96, "vdW-DF2": -1.47}, {"member": "NMe3", "note": "1.1 per nm²; N bonded to the surface's Ti at 2.13 Å, with 3 Ti–N bonds of the slab opened; its class is unchecked against measurements", "r²SCAN+rVV10": -1.19, "rev-vdW-DF2": -1.05, "vdW-DF2": -1.57}], "agreement": {"margin": 0.05, "all methods": {"on_each_member's_sign": {"agree": 3, "disagree": 0}, "on_each_pair's_order": {"agree": 3, "disagree": 0}}, "rev-vdW-DF2 against r²SCAN+rVV10": {"on_each_member's_sign": {"agree": 3, "disagree": 0}, "on_each_pair's_order": {"agree": 3, "disagree": 0}, "mean_difference": 0.117, "mean_absolute_difference_as_percent_of_the_mean_size": 11.8, "mean_absolute_difference_in_changes_between_members_as_percent_of_their_mean_size": 10.2}, "vdW-DF2 against r²SCAN+rVV10": {"on_each_member's_sign": {"agree": 3, "disagree": 0}, "on_each_pair's_order": {"agree": 3, "disagree": 0}, "mean_difference": -0.387, "mean_absolute_difference_as_percent_of_the_mean_size": 39.1, "mean_absolute_difference_in_changes_between_members_as_percent_of_their_mean_size": 2.0}}}]}